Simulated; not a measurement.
{"reaction": "WOF4 + BCl3 → W(BCl2O)ClF4", "what": "Addition in the gas: the B–Cl bond of BCl3 adds across W=O, with Cl going to W.", "about": "One reaction of two uncharged molecules in the gas. The first is a precursor for atomic layer or chemical vapour deposition, a fragment of one or the product of its earlier exchanges, and the other a co-reactant, etchant, by-product or radical that it may meet. Such reactions run where doses overlap, and are only analogues of those on a surface. The reaction was listed by rule, so the same pair may react faster in another way, and its molecules may never have been made. Each is taken as a monomer, though some, such as BH3 and many of Al's, dimerise. Formulas show which atoms are joined, and no multiple bonds.", "method": {"program": "PySCF 2.15.1, in Gaussian basis sets with density fitting. Elements beyond Kr have scalar-relativistic core potentials, and lighter ones no relativity.", "search": "The learned potential OrbMol-v2 searched each molecule's shapes, conformers and spins. It sought the path from random guesses with the bonds half made, and by drawing the free molecules together, and followed each saddle down on both sides. Isomers of one complex are taken to interconvert freely.", "structures": "The lowest few forms of each molecule and the lowest path's saddles were relaxed in ωB97X-D3(BJ), in def2-TZVP with def2-SVP on C and H. So were that path's intermediates, and the reactants' complex and the deepest one where the potential binds them by over 34 kJ/mol, in one whole spin. That functional also gave the harmonic vibrations (by finite differences), the dipoles, the Mayer bond orders and the Hirshfeld charges, whose free atoms are spherical, spin-restricted Hartree–Fock ones.", "energies": "Single points on those structures in def2-TZVPD, with no counterpoise correction. ωB97M-V is the main method, and each molecule has the spin that is lowest in it. Open shells are unrestricted, and so is a singlet saddle, pair's complex or molecule with a partly filled d shell, where ωB97X-D3(BJ) finds that lower. Those states were tested for stability only in that functional, from which the others start. The d⁰ molecules of Cr, Ru and Os were tested too, unless a doubt says otherwise, but are taken as open shells only where all four functionals prefer that by 8 kJ/mol or more, since exact exchange favours it. Other singlet molecules are restricted and untested. r²SCAN has no exact exchange, and usually puts barriers too low. Spin–orbit coupling is left out, but for the levels of free O, OH and halogen atoms, which are from separate first-order PBE0 runs in our DFT code.", "CCSD(T)": "On restricted Hartree–Fock orbitals with a frozen core, in def2-TZVPP, plus MP2's change on going to def2-QZVPP. It isn't extrapolated to a complete basis. Transition metals' outer s and p shells, and the d shells of Ga to Br and In to I, are correlated in these valence bases with no counterpoise correction, which overbinds their saddles and complexes (by up to 26 kJ/mol, or 39%, in a few tests in MP2).", "thermal_terms": "Ideal gases at 1 bar, of rigid rotors with unscaled harmonic vibrations, each in one conformer. The entropy of modes under about 100 cm⁻¹ is damped by Grimme's formula. All the methods share these terms.", "rates": "Transition-state theory from the free reactants over each saddle, with Eckart's tunnelling. That is in series with their meeting, as hard spheres 5 Å across, and with the products' parting, by detailed balance with such a meeting (or for a single product, with its falling apart at kT/h). They're forward rates, in the limit of high pressure, with any complex in a steady state. An error of 10 kJ/mol changes one eightfold at 300 °C. The shared entropies' error can be tenfold too, and isn't in the spread."}, "known_errors": ["Against measurements on small molecules, ωB97M-V missed three of our five marks. Its reaction enthalpies are off by 7 kJ/mol on average (8%) in 27 cases with no transition metal, which passed, and by 20 (24%) in 14 with one, which missed. Its 16 rates of abstraction are off threefold on average, which passed. Its 12 other rates are off twentyfold, and their changes between like cases by 106%, which missed. The worst are its only two of transition metals: Ti(NMe2)4 with NH3 is ten million times too slow, for no known reason, and Fe(CO)4 with H2, which changes spin, 20,000 times too fast. Its 20 activation energies are off by 7 kJ/mol (42%), which missed. In that order CCSD(T), which lacks that Ti case, is off by 6%, 16%, elevenfold, eightfold and 21%. Four more cases have no calculated rate. Nearly all the rates are of silanes and germanes, and none is of Mo, W, Ru, Rh or Ir, nor of an exchange between centres, a silylation, an addition to an oxo or a transfer of O.", "In 47 random cases with a rate, most of them small, a separate search from other random starts gave one over ten times higher in 1 (2%), by 300,000 times, and over ten times lower in 2.", "DFT refines only the potential's lowest saddle for a stage, unless that fails. "], "molecules": {"WOF4": {"spin": "singlet", "charges_e": ["W +1.01"], "dipole_D": 0.39, "symmetry_number": 4}, "BCl3": {"spin": "singlet", "reacting_bonds": ["B–Cl 1.74 Å, order 1.33"], "charges_e": ["B +0.16"], "dipole_D": 0.0, "symmetry_number": 6}, "W(BCl2O)ClF4": {"spin": "singlet", "reacting_bonds": ["W–Cl 2.27 Å, order 1.19", "B–O 1.36 Å, order 1.12"], "charges_e": ["W +0.91", "B +0.24"], "dipole_D": 1.62, "symmetry_number": 1}}, "the_parted_bond_in_the_product": "B–Cl 3.80 Å, order 0.00", "reaction_enthalpy_at_298_K_kJ_mol": {"ωB97M-V": -49.1, "PW6B95-D3(BJ)": -58.2, "PBE0-D3(BJ)": -55.9, "r²SCAN-D4": -67.4, "CCSD(T)": -32.5, "range": "34.9 kJ/mol, 66% of their mean size", "signs": "agree"}, "of_which_zero_point_kJ_mol": 4.8, "reaction_entropy_at_298_K_J_mol_K": -147.8, "ωB97M-V_reaction_free_energy_at_1_bar_kJ_mol": {"100 °C": 7.1, "200 °C": 23.2, "300 °C": 39.3, "400 °C": 55.4}, "paths": [{"whole_spin": "singlet", "tries": 192, "path": "The lowest found. A lower one may exist.", "stages": [{"saddle_between": "the reactants' complex and the product, by descents in DFT", "imaginary_mode_cm-1": "137i", "enthalpy_over_the_free_reactants_at_298_K_kJ_mol": {"ωB97M-V": 49.5, "PW6B95-D3(BJ)": 49.6, "PBE0-D3(BJ)": 50.9, "r²SCAN-D4": 46.4, "CCSD(T)": 53.3, "range": "6.9 kJ/mol, 14% of their mean size", "signs": "agree"}, "of_which_zero_point_kJ_mol": 1.0, "entropy_at_298_K_J_mol_K": -161.4, "parting": ["B–Cl 1.82 Å, order 1.05"], "forming": ["W–Cl 2.73 Å, order 0.32", "B–O 2.25 Å, order 0.17"], "charge_on_the_first_reactants_atoms_e": -0.12, "structure_Å": "W 0.00 0.00 0.00; F 1.68 0.49 -0.61; F 0.41 -1.66 -0.79; F 0.58 -0.05 1.72; F -1.59 -0.83 0.46; O -0.69 1.54 -0.20; Cl -3.17 1.95 -1.91; B -1.50 1.77 -2.29; Cl -0.89 0.08 -2.58; Cl -0.51 3.08 -2.83"}]}], "rates": {"°C": [100, 200, 300, 400], "log10_rate_constant_cm3_per_molecule_and_s": {"ωB97M-V": [-21.9, -20.3, -19.3, -18.5], "PW6B95-D3(BJ)": [-21.9, -20.3, -19.3, -18.5], "PBE0-D3(BJ)": [-22.1, -20.5, -19.4, -18.6], "r²SCAN-D4": [-21.4, -20.0, -19.0, -18.3], "CCSD(T)": [-22.4, -20.7, -19.6, -18.8], "range": [1.0, 0.7, 0.6, 0.5]}, "ωB97M-V_log10_chance_per_collision": [-12.3, -10.8, -9.8, -9.0], "ωB97M-V_limited_at_300_°C_by": "a saddle", "ωB97M-V_tunnelling_factor_at_the_highest_saddle": [1.0, 1.0, 1.0, 1.0]}, "doubts": ["A single product has to lose its energy in collisions, so at a reactor's low pressure the rate can be far lower, or the product may fall apart in another way."], "run_times": ["search over shapes, conformers and spins, with the learned potential OrbMol-v2, 3 runs (4 to 10 atoms): 11 to 69 s each on 4 vCPUs (AMD EPYC).", "ωB97X-D3(BJ) relaxations and vibrations, and single points in four functionals, in PySCF (6 atoms): 185 s on 8 vCPUs (AMD EPYC).", "ωB97X-D3(BJ) relaxations and vibrations, and single points in four functionals, in PySCF (4 atoms): 66 s on 4 vCPUs (AMD EPYC).", "ωB97X-D3(BJ) relaxations and vibrations, and single points in four functionals, in PySCF (10 atoms): 1,542 s on 16 vCPUs (AMD EPYC).", "search for a reaction's path, with the learned potential OrbMol-v2, 2 runs (10 atoms): 101 to 419 s each on 16 vCPUs (AMD EPYC, Intel Xeon).", "ωB97X-D3(BJ) saddle search and vibrations, and single points in four functionals, in PySCF (10 atoms): 2,843 s on 16 vCPUs (AMD EPYC).", "CCSD(T) in a triple-zeta basis, and MP2 in that and a quadruple-zeta one, in PySCF, 2 runs (10 atoms): 4,091 to 4,321 s each on 32 vCPUs (AMD EPYC).", "CCSD(T) in a triple-zeta basis, and MP2 in that and a quadruple-zeta one, in PySCF (6 atoms): 486 s on 8 vCPUs (AMD EPYC).", "CCSD(T) in a triple-zeta basis, and MP2 in that and a quadruple-zeta one, in PySCF (4 atoms): 63 s on 4 vCPUs (AMD EPYC)."]}